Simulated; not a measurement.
{"material": "amorphous Si₅₇Mg₄₃ oxynitride with 33% N", "family": "silicate, aluminate and oxynitride glasses", "design": {"Al": 0, "Mg": 43, "Sr": 0, "La": 0, "Y": 0, "Sc": 0, "Ta": 0, "Ti": 0, "nitrogen": 33}, "nominal_atomic_percent": {"Si": 24.28, "Mg": 18.32, "O": 38.46, "N": 18.94}, "method": "One small cell of this glass, which a learned potential quenched from the melt. r²SCAN in the DFT code relaxed the atoms without spin, in a cell whose volume the potential had set, and HSE06 was run on the result. A gap lies between a cell's highest filled and lowest empty levels at Γ, so tail and defect states count. The formation energy is from the elements' crystals and O₂ and N₂ molecules, with no correction. The quench is many orders of magnitude faster than any real melt's, and the glass has no hydrogen or pores, so a deposited film may be denser or lighter. This composition may crystallise, unmix or lose nitrogen when it is really melted.", "check_against_measurements": "None of these values has been checked against measurements.", "atoms_in_the_cell": {"Mg": 15, "N": 16, "O": 31, "Si": 20}, "shows_crystalline_order": false, "formation_energy_ev_per_atom": -2.218, "r2scan_gap_ev": 2.906, "hse06_gap_ev": 3.813, "relaxation": {"converged": true, "steps": 9, "energy_change_ev": -0.125, "largest_force_left_ev_per_angstrom": 0.011}, "structure_from_the_learned_potential": {"cubic_cell_side_angstrom": 9.968, "positions_angstrom": {"Mg": [[0.386, 9.419, 3.538], [7.572, 9.158, 5.622], [3.705, 4.768, 7.013], [0.728, 6.071, 2.384], [5.488, 9.133, 9.489], [7.578, 5.989, 0.271], [4.599, 7.227, 2.534], [7.146, 3.063, 1.407], [4.656, 2.286, 4.466], [0.722, 8.437, 6.501], [9.645, 4.588, 5.615], [7.997, 8.051, 2.484], [3.614, 9.122, 5.537], [0.417, 8.208, 0.437], [0.864, 5.873, 8.334]], "N": [[7.632, 4.72, 4.815], [3.976, 0.46, 8.943], [8.102, 9.595, 3.665], [5.607, 5.332, 6.598], [6.653, 0.917, 8.555], [0.523, 4.219, 3.371], [3.093, 3.333, 2.514], [5.824, 4.153, 2.502], [7.568, 3.421, 7.492], [1.123, 1.749, 7.264], [9.26, 1.9, 9.222], [1.215, 9.629, 9.257], [2.066, 2.195, 0.087], [5.725, 1.119, 3.212], [2.699, 3.635, 5.386], [0.897, 1.456, 2.733]], "O": [[2.828, 5.562, 8.554], [4.078, 5.672, 1.079], [3.495, 2.855, 7.781], [9.759, 2.579, 5.116], [2.459, 5.81, 3.675], [2.572, 8.682, 7.218], [5.483, 8.814, 1.549], [8.179, 1.033, 6.429], [0.23, 9.948, 5.441], [1.716, 8.157, 4.652], [5.807, 8.196, 5.96], [5.981, 2.563, 5.983], [4.111, 8.791, 3.637], [9.905, 4.322, 7.882], [8.255, 2.375, 3.008], [3.642, 6.695, 5.762], [9.928, 7.88, 2.273], [8.079, 4.154, 0.07], [3.561, 7.91, 9.587], [7.525, 6.179, 2.278], [1.027, 6.168, 6.124], [6.77, 7.491, 9.11], [5.613, 6.376, 4.02], [8.548, 9.246, 9.637], [9.273, 6.865, 9.258], [3.437, 1.116, 5.623], [8.684, 8.228, 7.068], [7.424, 1.056, 1.177], [3.394, 0.673, 1.928], [4.605, 3.079, 0.27], [1.582, 6.49, 0.612]], "Si": [[8.773, 3.518, 8.687], [6.955, 1.859, 7.207], [9.853, 2.626, 3.419], [4.408, 4.04, 1.618], [9.814, 1.333, 6.159], [6.737, 4.182, 6.17], [2.169, 6.689, 5.059], [2.799, 9.238, 8.736], [3.638, 2.07, 9.277], [2.197, 4.106, 3.806], [4.705, 9.891, 2.588], [6.753, 5.242, 3.442], [2.262, 1.863, 1.816], [2.621, 2.256, 6.451], [0.937, 1.334, 9.016], [8.237, 7.972, 8.594], [3.052, 6.373, 9.91], [7.966, 0.823, 9.603], [7.368, 0.899, 2.915], [5.323, 6.688, 5.661]]}}, "structure_relaxed_by_dft": {"cubic_cell_side_angstrom": 9.968, "positions_angstrom": {"Mg": [[0.397, 9.436, 3.544], [7.583, 9.138, 5.625], [3.703, 4.764, 7.003], [0.753, 6.049, 2.359], [5.481, 9.176, 9.462], [7.555, 5.97, 0.251], [4.656, 7.283, 2.513], [7.12, 3.048, 1.424], [4.676, 2.254, 4.505], [0.741, 8.461, 6.545], [9.659, 4.579, 5.591], [8.05, 8.037, 2.485], [3.612, 9.114, 5.525], [0.41, 8.22, 0.438], [0.875, 5.835, 8.396]], "N": [[7.63, 4.715, 4.812], [3.946, 0.478, 8.942], [8.113, 9.576, 3.658], [5.601, 5.321, 6.594], [6.691, 0.862, 8.545], [0.495, 4.231, 3.398], [3.047, 3.371, 2.476], [5.808, 4.172, 2.494], [7.577, 3.433, 7.514], [1.142, 1.724, 7.251], [9.256, 1.872, 9.212], [1.206, 9.617, 9.233], [2.051, 2.206, 0.063], [5.719, 1.136, 3.192], [2.713, 3.621, 5.374], [0.876, 1.473, 2.722]], "O": [[2.851, 5.581, 8.541], [4.085, 5.711, 1.078], [3.51, 2.863, 7.763], [9.784, 2.565, 5.112], [2.427, 5.798, 3.689], [2.604, 8.673, 7.215], [5.446, 8.866, 1.5], [8.196, 1.035, 6.426], [0.234, 9.931, 5.443], [1.73, 8.158, 4.664], [5.79, 8.201, 5.955], [6.004, 2.549, 6.001], [4.119, 8.816, 3.614], [9.925, 4.301, 7.917], [8.232, 2.38, 3.035], [3.638, 6.693, 5.762], [9.965, 7.859, 2.286], [8.103, 4.137, 0.1], [3.535, 7.935, 9.599], [7.514, 6.184, 2.273], [1.013, 6.17, 6.132], [6.757, 7.486, 9.103], [5.622, 6.394, 4.021], [8.539, 9.201, 9.722], [9.253, 6.846, 9.258], [3.45, 1.108, 5.628], [8.677, 8.252, 7.1], [7.437, 1.06, 1.178], [3.364, 0.699, 1.924], [4.602, 3.091, 0.261], [1.573, 6.462, 0.572]], "Si": [[8.785, 3.501, 8.709], [6.984, 1.862, 7.228], [9.833, 2.632, 3.419], [4.387, 4.054, 1.612], [9.825, 1.317, 6.149], [6.739, 4.175, 6.179], [2.161, 6.69, 5.074], [2.794, 9.252, 8.722], [3.618, 2.087, 9.264], [2.18, 4.097, 3.813], [4.69, 9.922, 2.557], [6.742, 5.251, 3.445], [2.235, 1.885, 1.795], [2.627, 2.243, 6.446], [0.929, 1.326, 8.993], [8.228, 7.965, 8.614], [3.061, 6.395, 9.896], [7.982, 0.788, 9.616], [7.366, 0.885, 2.928], [5.315, 6.69, 5.668]]}}, "run_times": ["a learned potential's quench at 7 K/ps in LAMMPS, 4 melts to a run, 4 runs (399 to 402 atoms): 4,493 to 4,900 s each on 4 vCPUs (AMD EPYC).", "a learned potential's quench of 6 small cells in LAMMPS (82 atoms): 234 s on 4 vCPUs (AMD EPYC).", "r²SCAN relaxation, 6 runs (78 to 82 atoms): 14 to 58 s each on 16 vCPUs (AMD EPYC).", "r²SCAN single point, 6 runs (78 to 82 atoms): 9 to 12 s each on 16 vCPUs (AMD EPYC).", "HSE06 single point, 6 runs (78 to 82 atoms): 18 to 26 s each on 16 vCPUs (AMD EPYC)."]}